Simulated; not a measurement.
{"film": "amorphous In–Ga–Zn oxide (In:Ga:Zn = 2:1:1)", "defect": "one H in an oxygen vacancy", "series": "Single H atoms in oxygen vacancies in amorphous In–Ga–Zn oxide (In:Ga:Zn = 2:1:1), from site to site", "method": "Plane-wave PAW DFT in our DFT code, at the one k-point (¼, ¼, ¼) and at the film's own fixed lattice. r²SCAN found the structures, with the middle of a smooth cutoff at 330 eV in the searches and then at 540 eV. HSE06, DD-PBE0 and HISS are single points at those structures, at 510 eV. DD-PBE0 has 1/ε∞ = 0.267 of exact exchange, by the film's calculated ε∞, and HISS is a double range-separated hybrid. An even number of electrons was relaxed without spin, and then tested for a lower magnetic state in r²SCAN, but in the hybrids only at saddles with a narrow gap. \"HSE06, relaxed\" is no single point, but has each structure converged again in HSE06. At each charge DFT relaxed starting structures about the site, and for a full shell that stayed there a learned potential proposed more. The lowest form at the site was taken, which needn't be the lowest in the cell. Where hops were searched, it then settled, step by step, into any lower minimum that it reaches with its electrons kept, either over less than 0.2 eV or, if that minimum is no hop away, by a way no higher than its lowest hop. Values are for the settled form unless they say otherwise. Only forms with the H on metal were searched, and a hydroxyl beside trapped electrons may lie lower. Further electrons count as the defect's if a metal within 4.2 Å of the H has a good share of them, so their trap may be a new bond beside it. Some starts at −1 moved metals or an O by 1 to 3 Å to make room for one, and how fast such a form arises is unknown. The learned potential followed up only the first round of those starts, and only where that gave a new or lower form. A hop moves an O or H by over 1.5 Å to another site, or changes what an H is bonded to. It keeps any trapped electrons at every minimum and saddle on its way, and in r²SCAN has a barrier back of at least 0.15 eV. Its barrier is r²SCAN's highest saddle over the start, with no zero-point energy or correction for images. Where it has several, those within 0.1 eV of that one were tested too, and some lower ones, as where its prefactor is large. Its rate adds the waiting time over any of them that lengthens the wait by a quarter or more in some method. An untested one may still be the slowest. A rate is along that one way, and counts no time in any minimum but the start. A hop's end may fall further. A single hop may be undone, so these aren't the activation energies of diffusion. Climbing-image nudged elastic bands (NEBs) ran towards the likeliest neighbouring minima. A saddle was sought at each hump, and any that converged was relaxed down both sides, until saddles, or NEBs with no hump, joined the two ends, or a few rounds had run. The lowest hops found are given, with each sort of end in turn. Rates are from harmonic transition-state theory with quantum modes and no thermal expansion, times Skodje and Truhlar's tunnelling factor for a parabolic barrier. A prefactor is one saddle's rate divided by exp(−barrier/kT), so it includes the zero-point energy, which the barrier leaves out. Every method's rate has r²SCAN's prefactor, in which any other mode within 15 cm⁻¹ of zero counts as 15. The modes are the whole cell's, at the lower cutoff. Structures and charges are r²SCAN's. In, Ga and Zn count as bonded to O within 2.65, 2.35 and 2.5 Å, and to H within 2.45, 2.2 and 2.25. A bond to O is broken or made if it passes that by 0.15 Å on both sides. Coordinates are in Å from the O, the vacant site, the H or the middle of two H.", "film's_making": "The film is modelled by 8 cubic, periodic and stoichiometric cells of 171 atoms, with no surface and no hydrogen of their own. A learned potential cooled each from a melt, at 10 K/ps from 1,900 to 700 K, at no pressure. r²SCAN relaxed the cells to zero pressure, though a cube keeps a shear stress of about 1 GPa, and aged them: it put a vacancy (neutral, and +2) or a proton at each O, or a hydride beside each metal atom, relaxed, undid that and relaxed again, and kept any form that was over 0.04 eV lower with no O–O or metal–metal bond. A wider search can still find lower ones. A sputtered or ALD film isn't made so, and its structure may differ.", "known_errors": "At 34 sites r²SCAN's search was repeated with twice the effort and another seed. Of their 50 lowest barriers, 37 stayed within 0.05 eV. The rest moved by a median of 24%, and three several-fold, mostly as the defect began in another form. At the full cutoff and with opposite finite differences, 12 hops' r²SCAN prefactors moved by 0.08 of a decade (root mean square; 20%), but the harmonic approximation itself wasn't tested. Converged again in cells eight times as large, in r²SCAN at the lower cutoff, 61 barriers moved by 0.10 eV (root mean square; 12% of their mean), and most where the defect rearranges the film widely. Nine more had saddles whose filled level lay over r²SCAN's conduction edge or within 0.3 eV of it, and at least four of those ionised. Even with their electrons kept at the defect, the nine fell by 25% on average (17% in HSE06 at those structures), and two by over 75%. At the same structures, 31 r²SCAN barriers differed in VASP by 0.05 eV (root mean square; 6%). Against the RPA at the same structures, 36 barriers of defects with H were on average 12% lower in r²SCAN, and 7 to 8% in HSE06 and DD-PBE0, while HISS's scattered by 12%. For 24 of bare vacancies, the root mean square difference was 5% in HSE06 and DD-PBE0, 10% in r²SCAN and 14% in HISS.", "lab_check": "We found no measured barrier or rate that is known to be this defect's, so these values are unchecked. Models of films' anneals and transistors' drift that were built on like calculations have missed their tests against measurements.", "cell": {"atoms": "In36 Ga18 Zn18 O99", "side_Å": 13.01, "film's_density_g/cm³": 6.1}, "site": "cell 2, site 155 (In2GaZn), an O that was chosen at random, apart from its cell's others", "charges": [{"charge": "+1", "start": {"vacant_O_site_in_the_perfect_film": {"its_metals_(and_how_many_O_each_has)": "Ga at 1.91 Å (4 O), Zn at 2.09 Å (5 O), In at 2.16 Å (6 O), In at 2.17 Å (6 O)", "Bader_charge_e": -1.31, "electron's_potential_energy_over_the_mean_at_O_eV": -0.03}, "hydrogen_is": "H on metal", "hydrogen": [{"nearest_O_Å": 2.608, "its_metals": "In at 1.97 Å (5 O), In at 2.11 Å (5 O), Zn at 2.16 Å (4 O)", "Bader_charge_e": -0.49}]}, "search": "36 relaxations at neighbouring places, 22 NEBs and 24 saddles", "ionising": "It can give electrons to the conduction band, as it becomes a hydroxyl. In r²SCAN the lowest such way found has its top 1.23 eV over the start. That is only an upper bound, and has no rate, since the band lies well over its true edge at this k-point.", "hops": [{"hop": "from H on metal to a hydroxyl", "saddles_on_the_way": 2, "H_moves_Å": [4.39], "film's_change": {"furthest_move": "O by 1.44 Å", "move_over_0.5_Å": "2 O", "bonds_broken": "2 In–O and 1 Zn–O", "bonds_made": "1 Zn–O"}, "saddle": {"its_unstable_mode_moves_most": "H", "hydrogen": [{"nearest_O_Å": 1.467, "its_metals": "In at 1.82 Å (3 O), In at 2.17 Å (5 O)", "Bader_charge_e": -0.06}], "atoms_within_3.5_Å_of_the_moving_H_xyz": "H 0.00 0.00 0.00; O -0.59 1.20 -0.60; In 1.02 -1.23 0.87; In -0.94 -0.54 -1.88; Ga -2.33 1.20 0.15; In 1.39 2.17 -0.85; O 2.68 0.86 0.17; Zn -0.34 1.41 2.52; O 1.14 -0.05 2.68; O -2.85 -0.30 -0.81; O -2.18 0.94 1.92; O -1.37 -2.52 -1.18; O 0.86 2.65 1.48", "imaginary_wavenumber_cm⁻¹": 750}, "end": {"hydrogen_is": "a hydroxyl", "hydrogen": [{"nearest_O_Å": 0.989, "next_O_Å": 1.7, "between_those_O_Å": 2.64, "nearest_O's_metals": "Ga at 1.90 Å (4 O), In at 2.40 Å (5 O)", "Bader_charge_e": 0.6}], "trapped_electrons": {"of_the_highest_filled_level": "In with 4 O has 20% (and gains 0.69 e), In with 4 O has 15% (and gains 0.51 e)", "closest_of_those_metals": "In–In at 2.89 Å, against 3.29 in the perfect film"}}, "end_over_the_start_eV": {"r²SCAN": -0.29, "HSE06": -0.32, "DD-PBE0": -0.3, "HISS": -0.15, "HSE06, relaxed": -0.31}, "barrier_eV": {"r²SCAN": 1.11, "HSE06": 1.15, "DD-PBE0": 1.18, "HISS": 1.33, "HSE06, relaxed": 1.15}, "barrier's_range_across_methods": {"eV": 0.22, "percent_of_their_mean": 18}, "zero-point_change_eV": -0.04, "rates": {"100 °C": {"prefactor_THz": 5.7, "log10_of_the_rate_per_second": {"r²SCAN": -2.3, "HSE06": -2.8, "DD-PBE0": -3.1, "HISS": -5.2, "HSE06, relaxed": -2.8}, "range_in_decades": 2.9, "H's_rate_over_D's": 1.8}, "250 °C": {"prefactor_THz": 3.9, "log10_of_the_rate_per_second": {"r²SCAN": 1.9, "HSE06": 1.5, "DD-PBE0": 1.3, "HISS": -0.2, "HSE06, relaxed": 1.5}, "range_in_decades": 2.1, "H's_rate_over_D's": 1.5}, "400 °C": {"prefactor_THz": 3.3, "log10_of_the_rate_per_second": {"r²SCAN": 4.2, "HSE06": 3.9, "DD-PBE0": 3.7, "HISS": 2.6, "HSE06, relaxed": 3.9}, "range_in_decades": 1.6, "H's_rate_over_D's": 1.4}}}, {"hop": "H moves among the metals", "saddles_on_the_way": 1, "H_moves_Å": [3.73], "film's_change": {"furthest_move": "In by 0.65 Å", "move_over_0.5_Å": "1 In and 1 O", "bonds_broken": "2 In–O"}, "saddle": {"its_unstable_mode_moves_most": "H", "hydrogen": [{"nearest_O_Å": 2.384, "its_metals": "In at 1.71 Å (4 O)", "Bader_charge_e": -0.3}], "atoms_within_3.5_Å_of_the_moving_H_xyz": "H 0.00 0.00 0.00; In 1.67 0.03 0.32; O 0.25 2.04 -1.20; Zn -2.20 -0.87 -0.51; O -0.81 -1.39 -1.86; O 1.18 -2.27 0.51; O -1.63 -1.68 1.19; In -0.31 0.57 -2.56; O -2.24 0.92 -1.45; Ga -1.48 2.39 -0.56; O 1.74 1.14 2.12; O -1.60 2.19 1.23; Zn 0.22 2.57 1.90; Ga -1.11 -1.21 2.87; Zn 0.79 -2.61 -2.01", "imaginary_wavenumber_cm⁻¹": 66}, "end": {"hydrogen_is": "H on metal", "hydrogen": [{"nearest_O_Å": 2.388, "its_metals": "In at 1.84 Å (4 O), Ga at 1.93 Å (4 O)", "Bader_charge_e": -0.44}]}, "end_over_the_start_eV": {"r²SCAN": 0.98, "HSE06": 1.01, "DD-PBE0": 1.03, "HISS": 1.1, "HSE06, relaxed": 1.0}, "barrier_eV": {"r²SCAN": 1.17, "HSE06": 1.12, "DD-PBE0": 1.12, "HISS": 1.14, "HSE06, relaxed": 1.11}, "barrier's_range_across_methods": {"eV": 0.05, "percent_of_their_mean": 5}, "zero-point_change_eV": 0.02, "rates": {"100 °C": {"prefactor_THz": 1.7, "log10_of_the_rate_per_second": {"r²SCAN": -3.6, "HSE06": -2.9, "DD-PBE0": -2.9, "HISS": -3.2, "HSE06, relaxed": -2.8}, "range_in_decades": 0.7, "H's_rate_over_D's": 0.9}, "250 °C": {"prefactor_THz": 2.2, "log10_of_the_rate_per_second": {"r²SCAN": 1.1, "HSE06": 1.6, "DD-PBE0": 1.5, "HISS": 1.3, "HSE06, relaxed": 1.6}, "range_in_decades": 0.5, "H's_rate_over_D's": 0.9}, "400 °C": {"prefactor_THz": 2.5, "log10_of_the_rate_per_second": {"r²SCAN": 3.6, "HSE06": 4.0, "DD-PBE0": 4.0, "HISS": 3.8, "HSE06, relaxed": 4.0}, "range_in_decades": 0.4, "H's_rate_over_D's": 1.0}}, "notes": ["In HISS there is little or no barrier back, so the end wouldn't last."]}, {"hop": "from H on metal to a hydroxyl", "saddles_on_the_way": 1, "H_moves_Å": [2.1], "film's_change": {"furthest_move": "Zn by 1.16 Å", "move_over_0.5_Å": "1 Zn, 1 In, 1 Ga and 1 O", "bonds_broken": "2 In–O, 1 Ga–O and 1 Zn–O", "bonds_made": "1 In–O, 1 Ga–O and 1 Zn–O"}, "saddle": {"its_unstable_mode_moves_most": "H", "hydrogen": [{"nearest_O_Å": 1.413, "next_O_Å": 2.49, "between_those_O_Å": 3.24, "nearest_O's_metals": "Zn at 2.02 Å (4 O), Zn at 2.12 Å (4 O), In at 2.30 Å (5 O), In at 2.35 Å (6 O)", "its_metals": "In at 1.93 Å (5 O), In at 2.14 Å (5 O), Zn at 2.20 Å (4 O)", "Bader_charge_e": -0.05}], "atoms_within_3.5_Å_of_the_moving_H_xyz": "H 0.00 0.00 0.00; O -1.15 -0.58 -0.59; In 1.23 0.78 1.26; In -0.56 1.48 -1.44; Zn 0.45 -1.90 -1.00; O 0.70 -1.38 1.95; Zn -2.65 -0.03 0.64; O -0.12 2.74 0.19; O -0.37 0.16 -3.05; O -2.59 1.71 -0.34; O -2.04 -0.78 2.36; In -1.04 -2.56 1.82; O -0.30 -3.32 0.06; O 1.88 -1.68 -2.26; O 3.21 -0.16 1.23", "imaginary_wavenumber_cm⁻¹": 1176}, "end": {"hydrogen_is": "a hydroxyl", "hydrogen": [{"nearest_O_Å": 0.969, "next_O_Å": 2.48, "between_those_O_Å": 3.02, "nearest_O's_metals": "Zn at 2.01 Å (4 O), In at 2.25 Å (6 O), In at 2.56 Å (6 O)", "Bader_charge_e": 0.52}], "trapped_electrons": {"of_the_highest_filled_level": "In with 4 O has 14% (and gains 0.50 e), In with 5 O has 9% (and gains 0.32 e)", "closest_of_those_metals": "In–In at 3.23 Å, against 3.29 in the perfect film"}}, "end_over_the_start_eV": {"r²SCAN": 0.03, "HSE06": 0.19, "DD-PBE0": 0.28, "HISS": 0.6, "HSE06, relaxed": 0.08}, "barrier_eV": {"r²SCAN": 1.23, "HSE06": 1.27, "DD-PBE0": 1.3, "HISS": 1.46, "HSE06, relaxed": 1.26}, "barrier's_range_across_methods": {"eV": 0.23, "percent_of_their_mean": 18}, "zero-point_change_eV": -0.06, "rates": {"100 °C": {"prefactor_THz": 150.0, "log10_of_the_rate_per_second": {"r²SCAN": -2.5, "HSE06": -2.9, "DD-PBE0": -3.4, "HISS": -5.6, "HSE06, relaxed": -2.8}, "range_in_decades": 3.1, "H's_rate_over_D's": 2.9}, "250 °C": {"prefactor_THz": 67.0, "log10_of_the_rate_per_second": {"r²SCAN": 2.0, "HSE06": 1.6, "DD-PBE0": 1.3, "HISS": -0.3, "HSE06, relaxed": 1.7}, "range_in_decades": 2.2, "H's_rate_over_D's": 1.9}, "400 °C": {"prefactor_THz": 49.0, "log10_of_the_rate_per_second": {"r²SCAN": 4.5, "HSE06": 4.2, "DD-PBE0": 4.0, "HISS": 2.7, "HSE06, relaxed": 4.3}, "range_in_decades": 1.7, "H's_rate_over_D's": 1.7}}, "notes": ["At the end, in r²SCAN, the highest filled level lies over the conduction edge or within 0.3 eV of it, so in a larger cell the band may take its electrons."]}]}], "note_on_the_runs": "A run of rough relaxations has up to four, with the time of all and the steps of the longest.", "run_times": ["rough r²SCAN relaxations of a search, in our DFT code, 9 runs (171 atoms): 447 to 607 s each on 8 vCPUs (AMD EPYC).", "rough r²SCAN bands, with their saddles and descents, in our DFT code, 22 runs (171 atoms): 245 to 1,692 s each on 8 vCPUs (AMD EPYC, Intel Xeon).", "r²SCAN saddle search and single point, in our DFT code, 4 runs (171 atoms): 335 to 429 s each on 8 vCPUs (AMD EPYC, Intel Xeon).", "single points in HSE06, DD-PBE0, HISS, with the search for lower states, in our DFT code, 6 runs (171 atoms): 40 to 100 s each on one H200.", "HSE06 saddle search and single point, in our DFT code, 3 runs (171 atoms): 29 to 44 s each on one H200.", "r²SCAN relaxation and single point, in our DFT code, 3 runs (171 atoms): 252 to 427 s each on 8 vCPUs (AMD EPYC).", "HSE06 relaxation and single point, in our DFT code, 3 runs (171 atoms): 22 to 29 s each on one H200.", "the whole cell's rough r²SCAN force constants, by finite differences, in our DFT code, 4 runs (171 atoms): 162 to 175 s each on one H200."]}